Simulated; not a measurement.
{"formula": "Fr6OTe2", "space_group": "P-3m1", "property": "Bader charges", "method": {"name": "r²SCAN+rVV10, with Bader's analysis of the density", "program": "our DFT code", "known_error": "In our tests on over 100 crystals, our DFT code's and VASP's mean charges of an element differed by 0.01 e in the median, and by about 0.3 e at most, in perchlorates, where our DFT code's match a calculation with all the electrons."}, "notes": ["A Bader charge is not an oxidation state: in a salt it's usually smaller, and in an alloy it also counts how the atoms share the space.", "Our own script averages the atoms' charges, and gives any maximum of the density on a bond between two like atoms of a non-metal or metalloid to those atoms.", "The values leave out spin–orbit coupling.", "The remaining notes are on the crystal's structure and ground state.", "Nearly all the compounds of Fr from which the hull is built are copies of like elements' compounds, so a missing competing phase is likelier than usual.", "The gap in r²SCAN+rVV10 is typically 20 to 30% too narrow, by our tests."], "values": {"mean_charges_e": {"Fr": 0.72, "O": -1.48, "Te": -1.43}, "mean_basin_volumes_Å3": {"Fr": 42.6, "O": 18.6, "Te": 60.7}}, "structure": {"cell": {"a": 8.283, "c": 6.658}, "sites": [["Fr", "6i", 0.17, 0.83, 0.2368], ["O", "1a", 0, 0, 0], ["Te", "2d", "1/3", "2/3", 0.762]], "relaxed_in": "r²SCAN+rVV10", "starting_structure": "a guess, made by putting other elements into another crystal's structure, with its cell estimated from like compounds, by learned potentials and a fit to DFT's volumes"}, "ground_state": {"method": "r²SCAN+rVV10", "program": "our DFT code", "energy_above_hull_meV_per_atom": 0, "magnetic_order": "none"}, "run_times": {"this_property": ["Our DFT code, r²SCAN+rVV10 single point with Bader charges (9 atoms, 150 k-points): 72 s on 4 vCPUs (Intel Xeon)."]}}